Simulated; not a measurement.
{"series": "Adsorption of the methoxysilanes on hydroxylated α-Al₂O₃(0001), with 15.3 bridging OH per nm²", "what_changes": "the number of methoxy groups", "about": "These values are gathered from the members' own records, and the series may have further members that aren't given here. A pair of members is compared in the methods that have both. The methods disagree on it if two put it in opposite orders, each by more than any stated margin, and it's otherwise too close to tell if one is within that margin. Signs are counted likewise. A percentage is null where the mean size is within the margin. Agreement between methods doesn't show that they're right.", "quantities": [{"quantity": "adsorption energy, in eV", "methods_and_checks": ["Plane-wave PAW DFT, with one adsorbate in a periodic slab's cell. A learned potential proposed the poses, r²SCAN+rVV10 relaxed the best, and the other functionals took its lowest structure, which they relaxed again on metals and left as it was elsewhere, so another form may be lower in them. Each value is for the lowest structure found in which the adsorbate stays whole, counted from the clean slab and the free adsorbate, and is negative for binding. A member that reacted in every start, or in effect in its lowest structure, is missing. Reactions weren't searched for and no barrier was calculated, so a member with no remark on a lower product may be only metastable too. Members can also differ in their cell, as each one's coverage shows, and unlike surfaces in their slab's thickness and in how fully they're ended."], "members": [{"member": "SiMe4", "note": "0.7 per nm²; no bond to the surface; its class is unchecked against measurements", "r²SCAN+rVV10": -0.44, "rev-vdW-DF2": -0.39, "RPBE-D3": -0.5, "HSE06-D3": -0.55, "ωB97M-V": -0.47}, {"member": "SiMe3(OMe)", "note": "0.7 per nm²; hydrogen-bonded; its class is unchecked against measurements", "r²SCAN+rVV10": -0.74, "rev-vdW-DF2": -0.66, "RPBE-D3": -0.77, "HSE06-D3": -0.8, "ωB97M-V": -0.78}, {"member": "SiMe2(OMe)2", "note": "0.7 per nm²; hydrogen-bonded; its class is unchecked against measurements", "r²SCAN+rVV10": -0.79, "rev-vdW-DF2": -0.73, "RPBE-D3": -0.83, "HSE06-D3": -0.88, "ωB97M-V": -0.83}, {"member": "SiMe(OMe)3", "note": "0.7 per nm²; hydrogen-bonded; its class is unchecked against measurements", "r²SCAN+rVV10": -0.86, "rev-vdW-DF2": -0.78, "RPBE-D3": -0.87, "HSE06-D3": -0.94, "ωB97M-V": -0.9}, {"member": "Si(OMe)4", "note": "0.7 per nm²; hydrogen-bonded; its class is unchecked against measurements", "r²SCAN+rVV10": -0.86, "rev-vdW-DF2": -0.73, "RPBE-D3": -0.83, "HSE06-D3": -0.89, "ωB97M-V": -0.9}], "agreement": {"margin": 0.05, "all methods": {"on_each_member's_sign": {"agree": 5, "disagree": 0}, "on_each_pair's_order": {"agree": 6, "disagree": 0, "too_close_to_tell": 4}}, "rev-vdW-DF2 against r²SCAN+rVV10": {"on_each_member's_sign": {"agree": 5, "disagree": 0}, "on_each_pair's_order": {"agree": 6, "disagree": 0, "too_close_to_tell": 4}, "mean_difference": 0.08, "mean_absolute_difference_as_percent_of_the_mean_size": 10.8, "mean_absolute_difference_in_changes_between_members_as_percent_of_their_mean_size": 18.7}, "RPBE-D3 against r²SCAN+rVV10": {"on_each_member's_sign": {"agree": 5, "disagree": 0}, "on_each_pair's_order": {"agree": 6, "disagree": 0, "too_close_to_tell": 4}, "mean_difference": -0.022, "mean_absolute_difference_as_percent_of_the_mean_size": 4.6, "mean_absolute_difference_in_changes_between_members_as_percent_of_their_mean_size": 21.9}, "HSE06-D3 against r²SCAN+rVV10": {"on_each_member's_sign": {"agree": 5, "disagree": 0}, "on_each_pair's_order": {"agree": 7, "disagree": 0, "too_close_to_tell": 3}, "mean_difference": -0.074, "mean_absolute_difference_as_percent_of_the_mean_size": 10.0, "mean_absolute_difference_in_changes_between_members_as_percent_of_their_mean_size": 19.8}, "ωB97M-V against r²SCAN+rVV10": {"on_each_member's_sign": {"agree": 5, "disagree": 0}, "on_each_pair's_order": {"agree": 8, "disagree": 0, "too_close_to_tell": 2}, "mean_difference": -0.038, "mean_absolute_difference_as_percent_of_the_mean_size": 5.1, "mean_absolute_difference_in_changes_between_members_as_percent_of_their_mean_size": 2.1}}}]}